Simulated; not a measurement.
{"material": "Pm-3m Ca₃PN(100) on P4₁2₁2 TeO₂(101)", "family": "junctions of semiconductors and insulators", "design": {"substrate": "TeO2", "film": "Ca3PN", "fit": 1}, "method": "One abrupt interface between two stoichiometric slabs in vacuum, at 0 K, with the film strained to the substrate. Indices are on the axes of each space group's standard setting. Each crystal was relaxed beforehand in r²SCAN+rVV10 in VASP. The learned potential PET-MAD ranked its faces and endings, and with D3 chose the arrangement, and but for magnetic metals and some other magnets set the film's thinning and inner displacements and each slab's far face, which DFT holds as they are. r²SCAN+rVV10 in our DFT code (PAW, 480 eV, dipole correction) relaxed up to 6 Å on each side of the interface, and the same atoms of each slab alone, for up to three pairs of endings. The values are those of the pair with the highest work of separation less the cost of its two cuts, which is the potential's less what the bare slabs gain in DFT. Band edges are those of the unstrained bulk crystals in HSE06, plus any spin–orbit shift from r²SCAN in VASP, lined up by the atoms' potentials in each slab's middle, and followed to the interface along any field there.", "check_against_measurements": {"summary": "The valence offsets were compared with published measurements on 103 pairs, whatever face was measured, and the conduction offsets on 40, many of them derived from measured gaps. They were 0.91 and 0.93 eV off (root mean square). Half of the valence offsets were within 0.38 eV, but 19 missed by over 1 eV, and the worst by 3.9 eV. Sorted afterwards, those with a face that is said to be made neutral by a partly filled plane, or with a warning of a field, did no better than predicting no change, and those with a gap of over 6 eV were about 1.2 eV off. The work and the dipole are unchecked. About a fifth of the library was added after this comparison: most of its magnets, ordered alloys and semimetals, every crystal of over 24 atoms, and those with Pr, Nd or a noble gas.", "properties": {"valence offset": {"bar": "missed, with a mean error in a change of 0.92 eV, against a bar of 0.35 and 1.76 for predicting no change", "least_change_taken_as_resolved": "0.95 eV"}, "conduction offset": {"bar": "missed, with a mean error in a change of 0.70 eV, against a bar of 0.35 and 1.42 for predicting no change", "least_change_taken_as_resolved": "0.95 eV"}}}, "warnings": ["Nothing tests how far the two crystals would react in time, or whether this interface could be grown. Other faces, endings or oxygen contents can give very different values."], "caution": "Some of these results are doubtful; see the notes after them.", "substrate": {"formula": "TeO2", "space_group": "P4_12_12", "lattice_lengths_A": [4.776, 4.776, 7.6], "face": "(101)", "cells_in_the_ending": 1, "outer_planes_before_relaxing": "TeO₂, TeO at 0.9 Å, O at 1.2 Å, TeO at 1.7 Å", "on_the_relaxed_bare_face": "each element's outermost atom lies at a depth of 0.0 Å for O and 0.1 Å for Te", "hse06_gap_eV": 4.13, "r2scan_rvv10_gap_without_spin_orbit_coupling_eV": 3.46, "spin_orbit_coupling_included": true, "bare_ionisation_energy_eV": 7.07, "bare_electron_affinity_eV": 2.94}, "film": {"formula": "Ca3PN", "space_group": "Pm-3m", "lattice_lengths_A": [4.697, 4.697, 4.697], "face": "(100)", "cells_in_the_ending": 2, "outer_planes_before_relaxing": "Ca₂N, Ca₂P₂ at 2.3 Å", "on_the_relaxed_bare_face": "each element's outermost atom lies at a depth of 0.0 Å for N, 0.0 Å for Ca and 2.1 Å for P", "note": "The lattice lengths are the unstrained crystal's, and the bare levels the strained film's.", "hse06_gap_eV": 1.62, "r2scan_rvv10_gap_without_spin_orbit_coupling_eV": 1.11, "spin_orbit_coupling_included": false, "bare_ionisation_energy_eV": 2.83, "bare_electron_affinity_eV": 1.22}, "fit": "2 cells of Ca₃PN(100) on 1 of TeO₂(101), with [001] along [010], in 42.9 Å² and 110 atoms; the film is strained by +1.7% and −4.5% in the plane and +0.6% along its normal", "values": {"valence_offset_eV": 3.29, "conduction_offset_eV": 0.78, "work_of_separation_J_per_m2": 1.97, "shortest_distance_across_A": 1.89, "interface_dipole_eV": -0.95, "alignment": "staggered (type II), with the lower conduction edge in TeO₂ and the higher valence edge in Ca₃PN"}, "standard_errors": {}, "definitions": {"valence_offset_eV": "The film's valence edge less the substrate's.", "conduction_offset_eV": "The film's conduction edge less the substrate's.", "work_of_separation_J_per_m2": "The energy to part the interface into two relaxed slabs, with the film still strained.", "shortest_distance_across_A": "The shortest distance between an atom of the substrate and one of the film.", "interface_dipole_eV": "How far joining raises the film's levels against the substrate's, from where a common vacuum level puts them."}, "search": ["the learned potential PET-MAD, with D3's dispersion, relaxed 32 placings of 2 pairs of endings, and has a work of separation of 2.22 J/m² for this one", "TeO₂ ends, before relaxing and in one cell of its face, in TeO₂, TeO at 0.9 Å, O at 1.2 Å, TeO at 1.7 Å", "Ca₃PN(100) is made neutral by a partly filled outer plane, and ends, before relaxing and in 2 cells of its face, in Ca₂N, Ca₂P₂ at 2.3 Å"], "other_endings": ["in the same DFT with Ca₃PN ending in CaP, Ca₄N₂ at 2.3 Å, which ranks 0.72 J/m² behind: valence offset +3.13 eV, conduction offset +0.62 eV, dipole −1.23 eV and work of separation 1.20 J/m², with a bare ionisation energy of 2.71 eV for Ca₃PN and Ca–O nearest across (its joined cell's furthest atom, of Ca, moved 2.34 Å; less sure, for a field in a slab, next to no gap in the joined cell, states deep in a bare slab's gap, a rearranged joined cell, a rearranged bare slab and the start of a reaction or of mixing)"], "bonding": "shortest distance across 1.89 Å (N–Te, the film's atom first); contacts within 1.17 times their covalent radii and 0.7 Å of both atoms' shortest: N–Te 2.3 per nm² at 1.89 Å, Ca–O 14.0 per nm² at 2.26–2.74 Å", "structure": {"cell_A": [[4.776, 0.0, 0.0], [0.0, 8.976, 0.0], [0.0, 0.0, 57.6]], "symbols": "Te O O O Te O O Te O O O Te Te O O O Te O O Te O O O Te Te O O O Te O O Te O O O Te Te O O O Te O O Te O O O Te Te O O O Te O O Te O O O Te Ca Ca N Ca P Ca P Ca Ca N Ca Ca N Ca P Ca P Ca Ca N Ca Ca N Ca P Ca P Ca Ca N Ca Ca N Ca P Ca P Ca Ca N Ca Ca N Ca P Ca P Ca Ca N", "substrate_atoms": 60, "positions_from_the_learned_potential_A": [[4.73, 7.47, 6.98], [0.72, 5.41, 7.12], [3.87, 0.23, 6.88], [4.03, 2.97, 7.38], [2.68, 1.7, 7.71], [3.37, 6.71, 8.06], [1.03, 8.15, 8.47], [0.17, 4.39, 8.6], [1.56, 3.12, 8.86], [1.62, 5.57, 9.75], [3.11, 1.05, 9.45], [2.27, 7.32, 9.74], [4.69, 1.4, 10.89], [0.66, 7.74, 11.05], [4.13, 3.18, 11.1], [3.63, 5.8, 11.61], [2.5, 4.29, 11.91], [3.54, 0.51, 12.11], [1.16, 1.86, 12.53], [0.11, 7.05, 12.74], [1.23, 5.57, 13.02], [1.73, 8.14, 13.55], [3.04, 3.69, 13.61], [2.28, 0.96, 13.75], [4.67, 3.95, 14.94], [0.66, 1.22, 15.08], [4.12, 5.74, 15.14], [3.62, 8.32, 15.67], [2.5, 6.83, 15.95], [3.54, 3.05, 16.16], [1.16, 4.4, 16.58], [0.11, 0.62, 16.78], [1.23, 8.11, 17.07], [1.73, 1.71, 17.59], [3.04, 6.23, 17.66], [2.28, 3.5, 17.79], [4.67, 6.49, 18.99], [0.66, 3.76, 19.12], [4.12, 8.29, 19.19], [3.62, 1.88, 19.71], [2.5, 0.4, 20.0], [3.54, 5.59, 20.2], [1.16, 6.94, 20.62], [0.11, 3.13, 20.83], [1.24, 1.66, 21.18], [1.66, 4.28, 21.75], [3.16, 8.77, 21.7], [2.33, 6.05, 21.79], [4.41, 0.0, 23.32], [0.81, 6.54, 23.38], [3.55, 1.64, 23.78], [3.67, 4.55, 23.71], [2.4, 3.23, 24.45], [3.31, 7.6, 24.01], [0.16, 0.08, 25.6], [4.57, 5.94, 24.82], [1.28, 4.74, 25.36], [1.76, 7.07, 27.28], [3.27, 3.28, 26.11], [1.97, 8.72, 26.27], [1.94, 0.04, 50.45], [4.33, 6.38, 50.72], [1.94, 6.93, 50.72], [1.95, 6.52, 48.47], [4.32, 0.38, 48.56], [1.94, 2.91, 48.49], [4.33, 4.78, 48.17], [1.95, 0.3, 46.46], [4.33, 7.09, 46.14], [1.94, 7.04, 46.13], [1.95, 4.8, 45.88], [4.33, 2.52, 46.18], [1.94, 2.56, 46.22], [1.94, 7.05, 43.81], [4.33, 0.32, 43.81], [1.94, 2.56, 43.81], [4.33, 4.8, 43.81], [1.94, 0.32, 41.44], [4.33, 7.05, 41.44], [1.94, 7.05, 41.44], [1.94, 4.8, 41.44], [4.33, 2.56, 41.44], [1.94, 2.56, 41.44], [1.94, 7.05, 39.08], [4.33, 0.32, 39.08], [1.94, 2.56, 39.08], [4.33, 4.8, 39.08], [1.94, 0.32, 36.72], [4.33, 7.05, 36.72], [1.94, 7.05, 36.72], [1.94, 4.8, 36.72], [4.33, 2.56, 36.72], [1.94, 2.56, 36.72], [1.94, 7.05, 34.35], [4.33, 0.32, 34.35], [1.94, 2.56, 34.35], [4.33, 4.8, 34.35], [1.96, 0.31, 32.26], [4.33, 7.01, 31.93], [1.94, 7.03, 31.93], [1.97, 4.81, 31.51], [4.34, 2.6, 32.06], [1.95, 2.59, 32.04], [1.87, 7.77, 29.46], [4.3, 0.34, 30.19], [1.92, 2.17, 29.73], [4.44, 4.47, 29.48], [2.17, 4.89, 27.5], [4.32, 1.64, 27.42], [1.93, 1.01, 27.69]], "relaxed_positions_A": [[4.73, 7.47, 6.98], [0.72, 5.41, 7.12], [3.87, 0.23, 6.88], [4.03, 2.97, 7.38], [2.68, 1.7, 7.71], [3.37, 6.71, 8.06], [1.03, 8.15, 8.47], [0.17, 4.39, 8.6], [1.56, 3.12, 8.86], [1.62, 5.57, 9.75], [3.11, 1.05, 9.45], [2.27, 7.32, 9.74], [4.69, 1.4, 10.89], [0.66, 7.74, 11.05], [4.13, 3.18, 11.1], [3.63, 5.8, 11.61], [2.5, 4.29, 11.91], [3.54, 0.51, 12.11], [1.16, 1.86, 12.53], [0.11, 7.05, 12.74], [1.23, 5.57, 13.02], [1.73, 8.14, 13.55], [3.04, 3.69, 13.61], [2.28, 0.96, 13.75], [4.67, 3.95, 14.94], [0.66, 1.22, 15.08], [4.12, 5.74, 15.14], [3.62, 8.32, 15.67], [2.5, 6.83, 15.95], [3.54, 3.05, 16.16], [1.16, 4.4, 16.58], [0.11, 0.62, 16.78], [1.23, 8.11, 17.07], [1.73, 1.71, 17.59], [3.04, 6.23, 17.66], [2.28, 3.5, 17.79], [4.67, 6.49, 18.99], [0.66, 3.76, 19.12], [4.12, 8.29, 19.19], [3.62, 1.88, 19.71], [2.5, 0.4, 20.0], [3.54, 5.59, 20.2], [1.16, 6.94, 20.62], [0.12, 3.13, 20.83], [1.24, 1.65, 21.15], [1.66, 4.27, 21.7], [3.13, 8.78, 21.68], [2.3, 6.04, 21.81], [4.46, -0.09, 23.34], [0.72, 6.46, 23.29], [3.82, 1.71, 23.67], [3.68, 4.44, 23.64], [2.52, 3.04, 24.42], [3.24, 7.62, 23.97], [0.19, -0.03, 25.45], [4.61, 5.75, 24.78], [1.33, 4.67, 25.26], [1.76, 7.1, 27.15], [3.41, 3.29, 26.04], [2.0, 8.77, 26.2], [1.89, 0.06, 50.4], [4.28, 6.41, 50.67], [1.89, 6.95, 50.67], [1.9, 6.55, 48.42], [4.28, 0.41, 48.52], [1.9, 2.94, 48.44], [4.28, 4.81, 48.12], [1.9, 0.32, 46.41], [4.29, 7.12, 46.09], [1.9, 7.07, 46.09], [1.9, 4.83, 45.83], [4.29, 2.55, 46.13], [1.9, 2.59, 46.17], [1.9, 7.07, 43.76], [4.29, 0.34, 43.76], [1.9, 2.59, 43.76], [4.29, 4.83, 43.76], [1.9, 0.34, 41.4], [4.29, 7.07, 41.4], [1.9, 7.07, 41.4], [1.9, 4.83, 41.4], [4.29, 2.59, 41.4], [1.9, 2.59, 41.4], [1.9, 7.07, 39.03], [4.29, 0.34, 39.03], [1.9, 2.59, 39.03], [4.29, 4.83, 39.03], [1.9, 0.34, 36.67], [4.29, 7.07, 36.67], [1.9, 7.07, 36.67], [1.9, 4.83, 36.67], [4.29, 2.59, 36.67], [1.9, 2.59, 36.67], [1.9, 7.07, 34.31], [4.29, 0.34, 34.31], [1.9, 2.59, 34.31], [4.29, 4.83, 34.31], [1.91, 0.34, 32.2], [4.28, 7.08, 31.93], [1.88, 7.07, 31.82], [1.9, 4.84, 31.52], [4.3, 2.61, 32.03], [1.91, 2.6, 31.98], [1.8, 7.77, 29.42], [4.24, 0.36, 30.12], [1.89, 2.22, 29.7], [4.46, 4.39, 29.33], [2.18, 4.9, 27.43], [4.31, 1.68, 27.49], [1.86, 1.07, 27.59]], "largest_force_eV_per_A": 0.034}, "notes_on_the_results": {"warnings": ["Ca₃PN's bare levels, and so the dipole, are those of its partly filled plane, and may be far from a real surface's. So may the line-up, where the crystals hardly bond.", "The joined cell has next to no gap in r²SCAN, so the offsets depend on how the states there are filled.", "The joined cell has rearranged, moving an atom of O in TeO₂ by 1.5 Å and an atom of N in Ca₃PN by 1.6 Å, and another search could end elsewhere.", "The crystals have begun to react or mix, and the values include that. These atoms have lost at least half of their shortest bonds to their own crystal, and are bonded to the other: 1 O of TeO₂ (from Te to Ca) and 1 Ca of Ca₃PN (from N to O)."]}, "run_times": ["structure search with the learned potential PET-MAD and D3 (110 atoms): 352 s on 16 vCPUs (Intel Xeon).", "r²SCAN+rVV10 potentials and edges of a bulk crystal in our DFT code, 2 runs (5 to 12 atoms): 4 to 5 s each on 16 vCPUs (AMD EPYC).", "HSE06 band edges of a bulk crystal in our DFT code, 2 runs (5 to 12 atoms): 7 to 10 s each on 16 vCPUs (AMD EPYC).", "r²SCAN+rVV10 relaxation of a slab in our DFT code, 5 runs (50 to 110 atoms): 38 to 1,283 s each on 16 vCPUs (AMD EPYC, Intel Xeon).", "r²SCAN+rVV10 single point of a slab in our DFT code, 5 runs (50 to 110 atoms): 40 to 368 s each on 16 vCPUs (AMD EPYC, Intel Xeon)."]}